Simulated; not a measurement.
{"formula": "Cs2Li3GaSe4", "space_group": "Ibam", "property": "band gap", "method": {"name": "HSE06, without phonons or spin–orbit coupling, but for the values that name the coupling", "program": "dft", "known_error": "In our tests on 150 semiconductors to which it gave 1 to 4 eV, HSE06 missed the measured gap by 0.3 eV on average, and was up to about 1 eV too narrow in ionic ones."}, "notes": ["In our tests on 16 gaps under 4 eV, HSE06 with the coupling was 0.2 eV narrower than measured on average, and it can be 1 eV narrower in an ionic crystal.", "Coordinates of k are in the reciprocal axes of the conventional cell."], "structure": {"cell": {"a": 6.039, "b": 12.037, "c": 14.352}, "sites": [["Cs", "8j", 0.2369, 0.1266, 0], ["Li", "4a", 0, 0, 0.25], ["Li", "8g", 0, 0.2434, 0.25], ["Ga", "4b", 0.5, 0, 0.25], ["Se", "16k", 0.2313, 0.381, 0.154]], "relaxed_in": "r²SCAN+rVV10", "starting_structure": "a guess, made by putting other elements into another crystal's structure, and relaxing or resizing it with learned potentials"}, "values": {"band_gap_eV": 3.72, "gap_type": "indirect", "valence_top_at": "zone-boundary point k = (0, 0, 1)", "conduction_bottom_at": "Γ", "least_direct_gap_eV": 3.75, "least_direct_gap_at": "Γ", "band_gap_with_spin_orbit_eV": 3.66}, "ground_state": {"method": "r²SCAN+rVV10", "program": "dft", "energy_above_hull_meV_per_atom": 0, "band_gap_eV": 3.23, "magnetic_order": "none"}, "notes_on_the_results": {"notes": ["The gap with spin–orbit coupling is HSE06's, less the 0.06 eV that the coupling takes from the gap in r²SCAN on this structure.", "In r²SCAN the coupling makes the gap direct."]}, "run_times": {"this_property": ["HSE06 single point with band energies (20 atoms, 12 k-points, bands at 7 k-points): 56 s on 16 vCPUs (Intel Xeon).", "r²SCAN single point, 2 runs (20 atoms): 18 s (24 k-points) and 35 s (81 k-points) on 4 vCPUs (Intel Xeon).", "r²SCAN single point with band energies (20 atoms, 24 k-points, bands at 59 k-points): 21 s on 16 vCPUs (Intel Xeon).", "r²SCAN single point with band energies, 2 runs (20 atoms, 24 k-points): 20 s (bands at 8 k-points) and 31 s (bands at 16 k-points) on 4 vCPUs (Intel Xeon).", "r²SCAN+SOC single point with band energies (20 atoms, 24 k-points, with a search for the band edges over many further k-points): 24 s on 16 vCPUs (Intel Xeon).", "Together these used 34 vCPU-minutes.", "Of these, the runs added for a study of the band edges with spin–orbit coupling (methods run: r²SCAN, r²SCAN+SOC) used 19 vCPU-minutes.", "A calculation may also rest on runs that weren't added for it."]}}